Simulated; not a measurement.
{"material": "P6₃/mmc LiNbO₂(0001) on Pbcn MgNb₂O₆(100)", "family": "junctions of semiconductors and insulators", "design": {"substrate": "MgNb2O6", "film": "LiNbO2", "fit": 1}, "method": "One abrupt interface between two stoichiometric slabs in vacuum, at 0 K, with the film strained to the substrate. Indices are on the axes of each space group's standard setting. Each crystal was relaxed beforehand in r²SCAN+rVV10 in VASP. The learned potential PET-MAD ranked its faces and endings, and with D3 chose the arrangement, and but for magnetic metals and some other magnets set the film's thinning and inner displacements and each slab's far face, which DFT holds as they are. r²SCAN+rVV10 in our DFT code (PAW, 480 eV, dipole correction) relaxed up to 6 Å on each side of the interface, and the same atoms of each slab alone, for up to three pairs of endings. The values are those of the pair with the highest work of separation less the cost of its two cuts, which is the potential's less what the bare slabs gain in DFT. Band edges are those of the unstrained bulk crystals in HSE06, plus any spin–orbit shift from r²SCAN in VASP, lined up by the atoms' potentials in each slab's middle, and followed to the interface along any field there.", "check_against_measurements": {"summary": "The valence offsets were compared with published measurements on 103 pairs, whatever face was measured, and the conduction offsets on 40, many of them derived from measured gaps. They were 0.91 and 0.93 eV off (root mean square). Half of the valence offsets were within 0.38 eV, but 19 missed by over 1 eV, and the worst by 3.9 eV. Sorted afterwards, those with a face that is said to be made neutral by a partly filled plane, or with a warning of a field, did no better than predicting no change, and those with a gap of over 6 eV were about 1.2 eV off. The work and the dipole are unchecked. About a fifth of the library was added after this comparison: most of its magnets, ordered alloys and semimetals, every crystal of over 24 atoms, and those with Pr, Nd or a noble gas.", "properties": {"valence offset": {"bar": "missed, with a mean error in a change of 0.92 eV, against a bar of 0.35 and 1.76 for predicting no change", "least_change_taken_as_resolved": "0.95 eV"}, "conduction offset": {"bar": "missed, with a mean error in a change of 0.70 eV, against a bar of 0.35 and 1.42 for predicting no change", "least_change_taken_as_resolved": "0.95 eV"}}}, "warnings": ["Only those faces of MgNb₂O₆ that have small cells were tried, so it may have one of lower energy.", "Nothing tests how far the two crystals would react in time, or whether this interface could be grown. Other faces, endings or oxygen contents can give very different values."], "caution": "Some of these results are doubtful; see the notes after them.", "substrate": {"formula": "MgNb2O6", "space_group": "Pbcn", "lattice_lengths_A": [14.157, 5.684, 5.014], "face": "(100)", "cells_in_the_ending": 1, "outer_planes_before_relaxing": "Mg, O₄ at 1.2 Å, Nb₂ at 2.3 Å (the cut goes through a plane of Mg₂, and leaves it partly filled, with Mg)", "on_the_relaxed_bare_face": "each element's outermost atom lies at a depth of 0.0 Å for Mg, 0.4 Å for O and 1.5 Å for Nb", "hse06_gap_eV": 5.18, "r2scan_rvv10_gap_without_spin_orbit_coupling_eV": 4.09, "spin_orbit_coupling_included": true, "bare_ionisation_energy_eV": 6.73, "bare_electron_affinity_eV": 1.55}, "film": {"formula": "LiNbO2", "space_group": "P6_3/mmc", "lattice_lengths_A": [2.896, 2.896, 10.366], "face": "(0001)", "cells_in_the_ending": 2, "outer_planes_before_relaxing": "Li, O₂ at 1.3 Å, Nb₂ at 2.6 Å", "on_the_relaxed_bare_face": "each element's outermost atom lies at a depth of 0.0 Å for Li, 0.9 Å for O and 2.2 Å for Nb", "note": "The lattice lengths are the unstrained crystal's, and the bare levels the strained film's.", "hse06_gap_eV": 2.36, "r2scan_rvv10_gap_without_spin_orbit_coupling_eV": 1.85, "spin_orbit_coupling_included": true, "bare_ionisation_energy_eV": 1.73, "bare_electron_affinity_eV": -0.62}, "fit": "4 cells of LiNbO₂(0001) on 1 of MgNb₂O₆(100), with [01-10] along [001], in 28.5 Å² and 118 atoms; the film is strained by +0.0% and −1.9% in the plane and +0.4% along its normal", "values": {"valence_offset_eV": 4.25, "conduction_offset_eV": 1.43, "work_of_separation_J_per_m2": 2.68, "shortest_distance_across_A": 1.97, "interface_dipole_eV": -0.75, "alignment": "staggered (type II), with the lower conduction edge in MgNb₂O₆ and the higher valence edge in LiNbO₂"}, "standard_errors": {}, "definitions": {"valence_offset_eV": "The film's valence edge less the substrate's.", "conduction_offset_eV": "The film's conduction edge less the substrate's.", "work_of_separation_J_per_m2": "The energy to part the interface into two relaxed slabs, with the film still strained.", "shortest_distance_across_A": "The shortest distance between an atom of the substrate and one of the film.", "interface_dipole_eV": "How far joining raises the film's levels against the substrate's, from where a common vacuum level puts them."}, "search": ["the learned potential PET-MAD, with D3's dispersion, relaxed 32 placings, and has a work of separation of 3.04 J/m² for this one", "MgNb₂O₆ ends, before relaxing and in one cell of its face, in Mg, O₄ at 1.2 Å, Nb₂ at 2.3 Å (the cut goes through a plane of Mg₂, and leaves it partly filled, with Mg)", "LiNbO₂(0001) is made neutral by a partly filled outer plane, and ends, before relaxing and in 2 cells of its face, in Li, O₂ at 1.3 Å, Nb₂ at 2.6 Å"], "other_endings": [], "bonding": "shortest distance across 1.97 Å (Li–O, the film's atom first); contacts within 1.17 times their covalent radii and 0.7 Å of both atoms' shortest: Li–O 21.1 per nm² at 1.97–2.25 Å, O–Mg 10.5 per nm² at 2.11–2.13 Å, Li–Nb 3.5 per nm² at 2.70 Å", "structure": {"cell_A": [[5.014, 0.0, 0.0], [0.0, 5.684, 0.0], [0.0, 0.0, 56.0]], "symbols": "Mg O O O O Nb Nb O O O O Nb Nb O O O O Mg Mg O O O O Nb Nb O O O O Nb Nb O O O O Mg Mg O O O O Nb Nb O O O O Nb Nb O O O O Mg Li O O Nb Nb O O Li Li O O Nb Nb O O Li Li O O Nb Nb O O Li Li O O Nb Nb O O Li Li O O Nb Nb O O Li Li O O Nb Nb O O Li Li O O Nb Nb O O Li Li O O Nb Nb O O Li", "substrate_atoms": 54, "positions_from_the_learned_potential_A": [[4.0, 4.14, 7.47], [3.19, 2.43, 7.81], [0.67, 3.43, 7.99], [0.05, 0.31, 8.03], [2.66, 5.32, 8.09], [3.71, 1.19, 8.98], [1.22, 4.66, 9.15], [2.06, 0.81, 10.21], [4.57, 4.96, 10.29], [4.62, 2.15, 10.43], [2.13, 3.56, 10.47], [1.23, 1.8, 11.66], [3.75, 3.89, 11.67], [2.87, 2.24, 12.58], [0.36, 3.44, 12.58], [0.44, 0.64, 12.8], [2.95, 5.04, 12.8], [3.76, 0.94, 13.92], [1.25, 4.75, 13.92], [4.57, 5.04, 15.04], [2.07, 0.64, 15.04], [2.15, 3.44, 15.26], [4.65, 2.24, 15.26], [3.77, 3.89, 16.18], [1.26, 1.79, 16.18], [0.4, 3.54, 17.38], [2.91, 2.14, 17.38], [2.91, 4.98, 17.54], [0.4, 0.7, 17.54], [1.26, 4.64, 18.74], [3.77, 1.05, 18.74], [4.65, 5.08, 19.65], [2.15, 0.6, 19.65], [2.07, 3.49, 19.88], [4.57, 2.2, 19.88], [1.25, 1.9, 21.0], [3.76, 3.78, 21.0], [2.95, 2.2, 22.12], [0.44, 3.49, 22.12], [0.36, 0.6, 22.34], [2.87, 5.08, 22.34], [3.73, 1.06, 23.25], [1.24, 4.66, 23.21], [2.12, 0.68, 24.48], [4.63, 5.0, 24.46], [4.59, 2.14, 24.65], [2.08, 3.52, 24.63], [1.24, 1.75, 25.89], [3.73, 3.84, 25.68], [2.84, 2.19, 26.78], [0.27, 3.34, 26.8], [0.5, 0.53, 26.97], [3.0, 4.81, 27.04], [1.24, 4.68, 27.99], [1.28, 4.68, 48.53], [0.42, 0.41, 47.69], [2.88, 4.68, 47.62], [4.55, 1.83, 46.36], [2.07, 0.41, 46.3], [0.37, 0.41, 45.01], [2.92, 4.68, 44.98], [1.21, 4.67, 43.74], [3.73, 0.41, 43.75], [4.56, 1.83, 42.47], [2.05, 0.41, 42.47], [0.38, 0.41, 41.14], [2.89, 4.67, 41.14], [4.55, 1.83, 39.81], [2.05, 0.41, 39.81], [1.22, 4.67, 38.54], [3.73, 0.41, 38.54], [0.39, 0.41, 37.27], [2.9, 4.67, 37.27], [4.56, 1.83, 35.94], [2.06, 0.41, 35.94], [0.39, 0.41, 34.61], [2.9, 4.68, 34.61], [1.21, 4.68, 33.33], [3.72, 0.42, 33.33], [4.54, 1.84, 32.08], [2.04, 0.42, 32.09], [0.37, 0.42, 30.75], [2.89, 4.68, 30.77], [4.51, 1.84, 29.47], [2.04, 0.38, 29.47], [3.76, 0.72, 27.8], [1.28, 1.84, 48.53], [0.42, 3.25, 47.69], [2.88, 1.83, 47.62], [4.55, 4.68, 46.36], [2.07, 3.25, 46.3], [0.37, 3.26, 45.01], [2.92, 1.84, 44.98], [1.21, 1.83, 43.74], [3.73, 3.25, 43.75], [4.56, 4.67, 42.47], [2.05, 3.25, 42.47], [0.38, 3.25, 41.14], [2.89, 1.83, 41.14], [4.55, 4.67, 39.81], [2.05, 3.25, 39.81], [1.22, 1.83, 38.54], [3.73, 3.25, 38.54], [0.39, 3.25, 37.27], [2.9, 1.83, 37.27], [4.56, 4.68, 35.94], [2.06, 3.25, 35.94], [0.39, 3.26, 34.61], [2.9, 1.83, 34.61], [1.21, 1.84, 33.33], [3.72, 3.25, 33.34], [4.56, 4.68, 32.1], [2.05, 3.26, 32.09], [0.38, 3.25, 30.76], [2.87, 1.83, 30.75], [4.59, 4.66, 29.44], [2.04, 3.3, 29.45], [3.73, 3.21, 28.26]], "relaxed_positions_A": [[4.0, 4.14, 7.47], [3.19, 2.43, 7.81], [0.67, 3.43, 7.99], [0.05, 0.31, 8.03], [2.66, 5.32, 8.09], [3.71, 1.19, 8.98], [1.22, 4.66, 9.15], [2.06, 0.81, 10.21], [4.57, 4.96, 10.29], [4.62, 2.15, 10.43], [2.13, 3.56, 10.47], [1.23, 1.8, 11.66], [3.75, 3.89, 11.67], [2.87, 2.24, 12.58], [0.36, 3.44, 12.58], [0.44, 0.64, 12.8], [2.95, 5.04, 12.8], [3.76, 0.94, 13.92], [1.25, 4.75, 13.92], [4.57, 5.04, 15.04], [2.07, 0.64, 15.04], [2.15, 3.44, 15.26], [4.65, 2.24, 15.26], [3.77, 3.89, 16.18], [1.26, 1.79, 16.18], [0.4, 3.54, 17.38], [2.91, 2.14, 17.38], [2.91, 4.98, 17.54], [0.4, 0.7, 17.54], [1.26, 4.64, 18.74], [3.77, 1.05, 18.74], [4.65, 5.08, 19.65], [2.15, 0.6, 19.65], [2.07, 3.49, 19.88], [4.57, 2.2, 19.88], [1.25, 1.9, 21.0], [3.76, 3.78, 21.0], [2.95, 2.2, 22.12], [0.44, 3.49, 22.12], [0.36, 0.6, 22.34], [2.87, 5.08, 22.34], [3.74, 1.05, 23.26], [1.25, 4.64, 23.24], [2.12, 0.67, 24.47], [4.63, 4.99, 24.45], [4.6, 2.12, 24.64], [2.1, 3.52, 24.61], [1.24, 1.73, 25.91], [3.75, 3.84, 25.72], [2.85, 2.19, 26.76], [0.3, 3.35, 26.78], [0.49, 0.52, 26.97], [2.98, 4.83, 27.03], [1.24, 4.7, 28.07], [1.28, 4.69, 48.58], [0.43, 0.43, 47.74], [2.88, 4.69, 47.66], [4.56, 1.85, 46.41], [2.08, 0.43, 46.34], [0.38, 0.43, 45.06], [2.92, 4.7, 45.03], [1.21, 4.69, 43.79], [3.74, 0.43, 43.79], [4.56, 1.85, 42.52], [2.05, 0.43, 42.52], [0.39, 0.43, 41.19], [2.89, 4.69, 41.19], [4.56, 1.85, 39.86], [2.05, 0.43, 39.86], [1.22, 4.69, 38.59], [3.73, 0.43, 38.59], [0.39, 0.43, 37.32], [2.9, 4.69, 37.32], [4.57, 1.85, 35.99], [2.06, 0.43, 35.99], [0.39, 0.43, 34.65], [2.9, 4.69, 34.65], [1.21, 4.69, 33.38], [3.73, 0.43, 33.38], [4.54, 1.85, 32.1], [2.04, 0.44, 32.11], [0.37, 0.44, 30.77], [2.89, 4.7, 30.79], [4.51, 1.85, 29.47], [2.05, 0.39, 29.46], [3.76, 0.69, 27.97], [1.28, 1.85, 48.58], [0.43, 3.27, 47.74], [2.88, 1.85, 47.66], [4.56, 4.69, 46.41], [2.08, 3.27, 46.34], [0.38, 3.27, 45.06], [2.92, 1.85, 45.03], [1.21, 1.85, 43.79], [3.74, 3.27, 43.79], [4.56, 4.69, 42.52], [2.05, 3.27, 42.52], [0.39, 3.27, 41.19], [2.89, 1.85, 41.19], [4.56, 4.69, 39.86], [2.05, 3.27, 39.86], [1.22, 1.85, 38.59], [3.73, 3.27, 38.59], [0.39, 3.27, 37.32], [2.9, 1.85, 37.32], [4.57, 4.69, 35.99], [2.06, 3.27, 35.99], [0.39, 3.27, 34.65], [2.9, 1.85, 34.65], [1.22, 1.85, 33.38], [3.73, 3.27, 33.38], [4.56, 4.7, 32.11], [2.05, 3.27, 32.11], [0.38, 3.27, 30.78], [2.87, 1.85, 30.77], [4.6, 4.68, 29.42], [2.05, 3.32, 29.44], [3.71, 3.21, 28.35]], "largest_force_eV_per_A": 0.062}, "notes_on_the_results": {"warnings": ["MgNb₂O₆'s bare levels, and so the dipole, are those of its partly filled plane, and may be far from a real surface's. So may the line-up, where the crystals hardly bond.", "Alone, the slab of LiNbO₂ has states deep in its gap, as a face that isn't fully reconstructed does. Its bare levels, the dipole and the work may therefore be far from a real surface's, and so may the line-up where the crystals hardly bond."]}, "run_times": ["structure search with the learned potential PET-MAD and D3 (118 atoms): 197 s on 16 vCPUs (Intel Xeon).", "r²SCAN+rVV10 potentials and edges of a bulk crystal in our DFT code, 2 runs (8 to 36 atoms): 7 to 8 s each on 16 vCPUs (AMD EPYC).", "HSE06 band edges of a bulk crystal in our DFT code (36 atoms): 15 s on 60 vCPUs (AMD EPYC).", "HSE06 band edges of a bulk crystal in our DFT code (8 atoms): 5 s on 16 vCPUs (AMD EPYC).", "r²SCAN+rVV10 relaxation of a slab in our DFT code, 2 runs (54 to 118 atoms): 50 to 435 s each on 16 vCPUs (AMD EPYC, Intel Xeon).", "r²SCAN+rVV10 single point of a slab in our DFT code, 2 runs (54 to 118 atoms): 20 to 99 s each on 16 vCPUs (AMD EPYC).", "r²SCAN+rVV10 relaxation of a slab in our DFT code (64 atoms): 129 s on 16 vCPUs (AMD EPYC).", "r²SCAN+rVV10 single point of a slab in our DFT code (64 atoms): 44 s on 16 vCPUs (AMD EPYC)."]}